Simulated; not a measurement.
{"formula": "Sr10As4O3", "space_group": "I4/mmm", "property": "Bader charges", "method": {"name": "r²SCAN+rVV10, with Bader's analysis of the density", "program": "our DFT code", "known_error": "In our tests on over 100 crystals, our DFT code's and VASP's mean charges of an element differed by 0.01 e in the median, and by about 0.3 e at most, in perchlorates, where our DFT code's match a calculation with all the electrons."}, "notes": ["Sites are numbered by element in the order of the structure's list, and are given only where an element's atoms differ by 0.05 e or more.", "A Bader charge is not an oxidation state: in a salt it's usually smaller, and in an alloy it also counts how the atoms share the space.", "Our own script averages the atoms' charges, and gives any maximum of the density on a bond between two like atoms of a non-metal or metalloid to those atoms.", "Electrons between the atoms, as in an electride, count as an atom's unless the density has a maximum there."], "values": {"mean_charges_e": {"Sr": 1.33, "As": -2.17, "O": -1.55}, "charges_of_unlike_sites_e": {"Sr1": 1.29, "Sr2": 1.28, "Sr3": 1.4, "Sr4": 1.35, "As1": -2.13, "As2": -2.22}, "mean_basin_volumes_Å3": {"Sr": 20.1, "As": 47.3, "O": 15.4}}, "structure": {"cell": {"a": 4.946, "c": 35.704}, "sites": [["Sr", "4c", 0, 0.5, 0], ["Sr", "4e", 0, 0, 0.0697], ["Sr", "4e", 0, 0, 0.2165], ["Sr", "8g", 0, 0.5, 0.1397], ["As", "4e", 0, 0, 0.3029], ["As", "4e", 0, 0, 0.4322], ["O", "2a", 0, 0, 0], ["O", "4e", 0, 0, 0.1397]], "relaxed_in": "r²SCAN+rVV10", "starting_structure": "a guess, made by putting other elements into a known structure and scaling its cell"}, "ground_state": {"method": "r²SCAN+rVV10", "program": "our DFT code", "energy_above_hull_meV_per_atom": 131, "magnetic_order": "none"}, "run_times": {"this_property": ["Our DFT code, r²SCAN+rVV10 single point with Bader charges (17 atoms, 200 k-points): 18 s on 16 vCPUs (AMD EPYC)."]}}